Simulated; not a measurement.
{"reaction": "Ga(CH3)2Cl + HCl → Ga(CH3)Cl2 + CH4", "what": "Protolysis in the gas: the Cl of HCl takes the place of CH3 on Ga, and that leaves with its H.", "about": "One reaction of two uncharged molecules in the gas. The first is a precursor for atomic layer or chemical vapour deposition, a fragment of one or the product of its earlier exchanges, and the other a co-reactant, etchant, by-product or radical that it may meet. Such reactions run where doses overlap, and are only analogues of those on a surface. The reaction was listed by rule, so the same pair may react faster in another way, and its molecules may never have been made. Each is taken as a monomer, though some, such as BH3 and many of Al's, dimerise. Formulas show which atoms are joined, and no multiple bonds.", "method": {"program": "PySCF 2.15.1, in Gaussian basis sets with density fitting. Elements beyond Kr have scalar-relativistic core potentials, and lighter ones no relativity.", "search": "The learned potential OrbMol-v2 searched each molecule's shapes, conformers and spins. It sought the path from random guesses with the bonds half made, and by drawing the free molecules together, and followed each saddle down on both sides. Isomers of one complex are taken to interconvert freely.", "structures": "The lowest few forms of each molecule and the lowest path's saddles were relaxed in ωB97X-D3(BJ), in def2-TZVP with def2-SVP on C and H. So were that path's intermediates, and the reactants' complex and the deepest one where the potential binds them by over 34 kJ/mol, in one whole spin. That functional also gave the harmonic vibrations (by finite differences), the dipoles, the Mayer bond orders and the Hirshfeld charges, whose free atoms are spherical, spin-restricted Hartree–Fock ones.", "energies": "Single points on those structures in def2-TZVPD, with no counterpoise correction. ωB97M-V is the main method, and each molecule has the spin that is lowest in it. Open shells are unrestricted, and so is a singlet saddle, pair's complex or molecule with a partly filled d shell, where ωB97X-D3(BJ) finds that lower. Those states were tested for stability only in that functional, from which the others start. The d⁰ molecules of Cr, Ru and Os were tested too, unless a doubt says otherwise, but are taken as open shells only where all four functionals prefer that by 8 kJ/mol or more, since exact exchange favours it. Other singlet molecules are restricted and untested. r²SCAN has no exact exchange, and usually puts barriers too low. Spin–orbit coupling is left out, but for the levels of free O, OH and halogen atoms, which are from separate first-order PBE0 runs in our DFT code.", "CCSD(T)": "On restricted Hartree–Fock orbitals with a frozen core, in def2-TZVPP, plus MP2's change on going to def2-QZVPP. It isn't extrapolated to a complete basis. Transition metals' outer s and p shells, and the d shells of Ga to Br and In to I, are correlated in these valence bases with no counterpoise correction, which overbinds their saddles and complexes (by up to 26 kJ/mol, or 39%, in a few tests in MP2).", "thermal_terms": "Ideal gases at 1 bar, of rigid rotors with unscaled harmonic vibrations, each in one conformer. The entropy of modes under about 100 cm⁻¹ is damped by Grimme's formula. All the methods share these terms.", "rates": "Transition-state theory from the free reactants over each saddle, with Eckart's tunnelling. That is in series with their meeting, as hard spheres 5 Å across, and with the products' parting, by detailed balance with such a meeting (or for a single product, with its falling apart at kT/h). They're forward rates, in the limit of high pressure, with any complex in a steady state. An error of 10 kJ/mol changes one eightfold at 300 °C. The shared entropies' error can be tenfold too, and isn't in the spread."}, "known_errors": ["Against measurements on small molecules, ωB97M-V missed three of our five marks. Its reaction enthalpies are off by 7 kJ/mol on average (8%) in 27 cases with no transition metal, which passed, and by 20 (24%) in 14 with one, which missed. Its 16 rates of abstraction are off threefold on average, which passed. Its 12 other rates are off twentyfold, and their changes between like cases by 106%, which missed. The worst are its only two of transition metals: Ti(NMe2)4 with NH3 is ten million times too slow, for no known reason, and Fe(CO)4 with H2, which changes spin, 20,000 times too fast. Its 20 activation energies are off by 7 kJ/mol (42%), which missed. In that order CCSD(T), which lacks that Ti case, is off by 6%, 16%, elevenfold, eightfold and 21%. Four more cases have no calculated rate. Nearly all the rates are of silanes and germanes, and none is of Mo, W, Ru, Rh or Ir, nor of an exchange between centres, a silylation, an addition to an oxo or a transfer of O.", "In 47 random cases with a rate, most of them small, a separate search from other random starts gave one over ten times higher in 1 (2%), by 300,000 times, and over ten times lower in 2.", "DFT refines only the potential's lowest saddle for a stage, unless that fails. "], "molecules": {"Ga(CH3)2Cl": {"spin": "singlet", "reacting_bonds": ["Ga–C 1.95 Å, order 1.07"], "charges_e": ["Ga +0.53"], "dipole_D": 2.94, "symmetry_number": 2}, "HCl": {"spin": "singlet", "reacting_bonds": ["H–Cl 1.28 Å, order 0.99"], "dipole_D": 1.26, "symmetry_number": 1}, "Ga(CH3)Cl2": {"spin": "singlet", "reacting_bonds": ["Ga–Cl 2.13 Å, order 1.12"], "charges_e": ["Ga +0.52"], "dipole_D": 2.9, "symmetry_number": 2}, "CH4": {"spin": "singlet", "reacting_bonds": ["H–C 1.10 Å, order 1.00"], "dipole_D": 0.0, "symmetry_number": 12}}, "reaction_enthalpy_at_298_K_kJ_mol": {"ωB97M-V": -123.4, "PW6B95-D3(BJ)": -129.1, "PBE0-D3(BJ)": -124.5, "r²SCAN-D4": -129.1, "CCSD(T)": -121.1, "range": "8.0 kJ/mol, 6% of their mean size", "signs": "agree"}, "of_which_zero_point_kJ_mol": 9.4, "reaction_entropy_at_298_K_J_mol_K": -7.3, "ωB97M-V_reaction_free_energy_at_1_bar_kJ_mol": {"100 °C": -120.9, "200 °C": -120.2, "300 °C": -119.4, "400 °C": -118.5}, "paths": [{"whole_spin": "singlet", "tries": 192, "path": "The lowest found. A lower one may exist.", "stages": [{"saddle_between": "the reactants' complex and the products' complex, by descents in DFT", "imaginary_mode_cm-1": "1052i", "enthalpy_over_the_free_reactants_at_298_K_kJ_mol": {"ωB97M-V": 40.6, "PW6B95-D3(BJ)": 37.0, "PBE0-D3(BJ)": 24.7, "r²SCAN-D4": 17.2, "CCSD(T)": 43.4, "range": "26.2 kJ/mol, 80% of their mean size", "signs": "agree"}, "of_which_zero_point_kJ_mol": 0.5, "entropy_at_298_K_J_mol_K": -139.7, "parting": ["Ga–C 2.08 Å, order 0.73", "H–Cl 1.50 Å, order 0.55"], "forming": ["Ga–Cl 2.48 Å, order 0.46", "H–C 1.54 Å, order 0.28"], "charge_on_the_first_reactants_atoms_e": 0.03, "structure_Å": "Ga 0.00 0.00 0.00; C -0.61 -0.38 -1.96; H -0.78 0.58 -2.46; H -0.19 -1.09 -2.70; H -1.57 -0.84 -1.67; C 0.01 1.82 0.67; H 0.64 1.88 1.57; H 0.42 2.51 -0.09; H -1.00 2.14 0.94; Cl -0.49 -1.70 1.23; Cl 2.23 -0.52 -0.95; H 0.88 -0.56 -1.61"}]}], "rates": {"°C": [100, 200, 300, 400], "log10_rate_constant_cm3_per_molecule_and_s": {"ωB97M-V": [-19.1, -17.8, -16.9, -16.3], "PW6B95-D3(BJ)": [-18.6, -17.4, -16.6, -16.0], "PBE0-D3(BJ)": [-16.8, -16.0, -15.5, -15.0], "r²SCAN-D4": [-15.8, -15.2, -14.8, -14.5], "CCSD(T)": [-19.4, -18.1, -17.2, -16.5], "range": [3.6, 2.9, 2.4, 2.0]}, "ωB97M-V_log10_chance_per_collision": [-9.7, -8.5, -7.6, -7.0], "ωB97M-V_limited_at_300_°C_by": "a saddle", "ωB97M-V_tunnelling_factor_at_the_highest_saddle": [2.1, 1.6, 1.4, 1.2]}, "run_times": ["search over shapes, conformers and spins, with the learned potential OrbMol-v2, 4 runs (2 to 10 atoms): 9 to 24 s each on 4 vCPUs (AMD EPYC, Intel Xeon).", "ωB97X-D3(BJ) relaxations and vibrations, and single points in four functionals, in PySCF, 3 runs (2 to 10 atoms): 8 to 248 s each on 4 vCPUs (AMD EPYC, Intel Xeon).", "ωB97X-D3(BJ) relaxations and vibrations, and single points in four functionals, in PySCF (7 atoms): 113 s on 8 vCPUs (Intel Xeon).", "search for a reaction's path, with the learned potential OrbMol-v2, 2 runs (12 atoms): 202 to 386 s each on 16 vCPUs (AMD EPYC).", "ωB97X-D3(BJ) saddle search and vibrations, and single points in four functionals, in PySCF (12 atoms): 1,300 s on 8 vCPUs (Intel Xeon).", "CCSD(T) in a triple-zeta basis, and MP2 in that and a quadruple-zeta one, in PySCF (12 atoms): 395 s on 16 vCPUs (AMD EPYC).", "CCSD(T) in a triple-zeta basis, and MP2 in that and a quadruple-zeta one, in PySCF, 2 runs (7 to 10 atoms): 147 to 296 s each on 8 vCPUs (AMD EPYC).", "CCSD(T) in a triple-zeta basis, and MP2 in that and a quadruple-zeta one, in PySCF, 2 runs (2 to 5 atoms): 4 to 7 s each on 4 vCPUs (AMD EPYC)."]}